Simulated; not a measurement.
{"formula": "Ca2Cu4In3", "space_group": "Cmce", "property": "orbital make-up of the electronic states", "method": {"name": "r²SCAN, with Löwdin's projections of the states", "program": "our DFT code", "known_error": "In our tests on 61 crystals, our DFT code and VASP agreed within 0.05 eV on a centre and 1 point on a share nine times in ten, but another choice of orbitals often changes a share by 10 to 60% of itself, and typically moves a centre by 0.1 eV, or by 0.3 for an early metal's d and 0.7 for a metal's p."}, "notes": ["Our DFT code projects the states on free atoms' orbitals, made orthogonal by Löwdin's method, and our own script averages over energy, so counts and shares are approximate.", "A shell's centre is the mean energy of the middle 80% of its filled states, over all its element's atoms, and its marks are the means around their 10% and 90% points. Its count includes its share of the bonds, so a formally empty shell has one too.", "Energies are from the Fermi level, and states are counted down to −12 eV, or −17 for In 5s and In 5p. A shell may have gaps between its marks, so its centre is a mean and needn't be a level. Weight in a distant band can pull a mark far out, and the centre too.", "Densities of states are of both spins, and are converged to about 5%, except beside narrow peaks and in dips. Those at the Fermi level are averaged over about 0.1 eV, so beside a steep edge they take in its tail.", "The rest of the states lies in shells that aren't named, such as most elements' outer s, or in no orbital, as between the atoms. Most metals' empty p shells aren't projected on, so their neighbours' counts and shares take in part of that weight.", "The empty d shell of Ca is projected on for the shares, and not for the counts.", "The d shell of Ca is wide enough to take in part of the neighbours' states, so its weight at the Fermi level can be too high.", "These states are calculated without spin–orbit coupling, which would split In 5p."], "caution": "The crystal's structure or ground state is in some doubt; see the notes after the results.", "structure": {"cell": {"a": 5.972, "b": 16.802, "c": 7.055}, "sites": [["Ca", "8f", 0, 0.0986, 0.4039], ["Cu", "8e", 0.25, 0.42, 0.25], ["Cu", "8f", 0, 0.1575, -0.0071], ["In", "4a", 0, 0, 0], ["In", "8e", 0.25, 0.2568, 0.25]], "relaxed_in": "r²SCAN", "starting_structure": "a guess, made by putting other elements into a known structure and scaling its cell"}, "values": {"filled_shells": {"Cu 3d": {"electrons_per_atom": 9.8, "centre_eV": -3.14, "lower_mark_eV": -3.8, "upper_mark_eV": -2.4}, "In 5s": {"electrons_per_atom": 1.3, "centre_eV": -5.77, "lower_mark_eV": -8.2, "upper_mark_eV": -1.5}, "In 5p": {"electrons_per_atom": 2.8, "centre_eV": -2.62, "lower_mark_eV": -6.0, "upper_mark_eV": -0.4}}, "states_at_the_fermi_level_per_eV_per_atom": 0.4, "mean_states_per_eV_per_atom_in_ranges_from_the_fermi_level": {"−1.5 to 0 eV": 0.42, "−0.3 to 0 eV": 0.39, "0 to 0.3 eV": 0.34, "0 to 1.5 eV": 0.36}, "shares_at_the_fermi_level_percent": {"In 5p": 45, "Ca 3d": 20, "Cu 3d": 10, "In 5s": 4, "the rest": 20}, "states_at_the_fermi_level_per_eV_per_atom_of_its_element": {"Ca 3d": 0.36, "Cu 3d": 0.09, "In 5s": 0.052, "In 5p": 0.54}}, "ground_state": {"method": "r²SCAN", "program": "our DFT code", "energy_above_hull_meV_per_atom": 115, "magnetic_order": "none"}, "notes_on_the_results": {"notes": ["Within 1.5 eV of the Fermi level the density of states, per eV and atom and averaged over about 0.1 eV, is highest (0.47) at the lower end of that range. Within 1.5 eV of the Fermi level it is lowest (0.31) at +0.35 eV.", "The remaining notes are on the crystal's structure and ground state.", "The crystal's relaxation moved far from the starting structure."]}, "run_times": {"this_property": ["Our DFT code, r²SCAN single point with density of states, 2 runs (18 atoms, 245 k-points, 1,440-point k-mesh for the density of states): 80 s to 2.6 min each on 16 vCPUs.", "Of these, the runs added for the analysis of the shells (methods run: r²SCAN) used 21 vCPU-minutes.", "Of these, the runs added for the analysis of the Fermi level (methods run: r²SCAN) used 42 vCPU-minutes.", "A calculation may also rest on runs that weren't added for it."]}}